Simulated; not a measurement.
{"formula": "SrAs2O4", "space_group": "C2", "property": "dielectric response", "method": {"name": "r²SCAN perturbation theory for the field, and r²SCAN+rVV10 finite displacements for the vibrations, at 0 K", "program": "dft", "known_error": "In our tests against measurements, in r²SCAN, electronic permittivities of main-group and closed-shell compounds were typically 4% too high (65 crystals), and static ones under 20 were 4% off (85, mostly measured at room temperature)."}, "notes": ["The indices and the reflectance, at normal incidence, hold well below the gap and above the vibrations, and the polarisability is by Clausius and Mossotti's relation. A single permittivity is a mean over directions, and the single index and the reflectance follow from the mean electronic permittivity. The principal indices are listed lowest first, and the birefringence is their spread.", "Tensors have x along a and y in the plane of a and b, and a Born tensor is that of the atom at its site's listed position, with a row for each direction of the field. An element's sites are numbered in the structure's order.", "The listed frequencies are harmonic, at Γ and transverse, with each degenerate set given once. Stability away from Γ wasn't calculated.", "The static permittivity is for a cell that keeps its shape, so it leaves out any part from a piezoelectric strain.", "The remaining notes are on the crystal's structure and ground state.", "The gap in r²SCAN+rVV10 is typically 20 to 30% too narrow, by our tests."], "caution": "Some of these results are doubtful; see the notes after them.", "structure": {"cell": {"a": 17.57, "b": 4.435, "c": 6.315, "beta": 93.12}, "sites": [["Sr", "4c", 0.2462, 0, 0.2501], ["As", "4c", 0.0954, 0.4641, 0.4253], ["As", "4c", 0.0915, 0.9651, 0.7835], ["O", "4c", 0.1049, 0.5706, 0.7074], ["O", "4c", 0.1067, 0.0702, 0.5047], ["O", "4c", 0.1821, 0.0103, 0.8969], ["O", "4c", 0.1896, 0.5083, 0.3677]], "relaxed_in": "r²SCAN+rVV10", "starting_structure": "a guess, made by putting other elements into another crystal's structure, and relaxing or resizing it with learned potentials"}, "values": {"static_permittivity": 7.01, "electronic_permittivity": 3.17, "ionic_permittivity": 3.84, "refractive_index": 1.78, "principal_refractive_indices": [1.721, 1.756, 1.86], "birefringence": 0.14, "reflectance_below_the_gap": 0.079, "electronic_polarisability_Å3_per_formula_unit": 12.3, "static_permittivity_tensor": [[5.26, 0, -0.29], [0, 9.72, 0], [-0.29, 0, 6.04]], "electronic_permittivity_tensor": [[3.06, 0, 0.04], [0, 3.46, 0], [0.04, 0, 2.98]], "born_charges_e": [{"site": "Sr", "mean": 2.46, "tensor": [[2.41, 0.02, 0.17], [0.04, 2.49, 0.05], [0.05, 0.01, 2.47]]}, {"site": "As1", "mean": 2.45, "tensor": [[2.26, 0.12, -0.07], [0.11, 3.14, 0.31], [-0.3, -0.38, 1.94]]}, {"site": "As2", "mean": 2.51, "tensor": [[1.98, 0.04, 0.35], [0.1, 3.22, -0.24], [0.51, 0.48, 2.33]]}, {"site": "O1", "mean": -1.91, "tensor": [[-1.04, 0.04, 0.02], [0.26, -2.97, -1.25], [-0.1, -0.64, -1.72]]}, {"site": "O2", "mean": -1.93, "tensor": [[-0.88, -0.09, 0.01], [0.02, -2.99, 1.25], [0.25, 0.58, -1.91]]}, {"site": "O3", "mean": -1.82, "tensor": [[-2.24, -0.06, -0.5], [-0.18, -1.35, -0.05], [-1.11, -0.14, -1.88]]}, {"site": "O4", "mean": -1.75, "tensor": [[-2.49, -0.08, 0.01], [-0.22, -1.54, -0.01], [0.7, 0.14, -1.23]]}], "infrared_active_frequencies_cm-1": [54, 62, 93, 96, 111, 119, 122, 134, 137, 163, 164, 189, 202, 208, 211, 214, 216, 223, 225, 298, 310, 322, 335, 378, 381, 400, 403, 472, 475, 542, 546, 560, 562, 644, 655, 755, 776, 784, 823], "permittivity_that_each_adds": [0.01, 0.0, 0.19, 0.28, 0.33, 0.01, 0.03, 0.0, 0.27, 0.03, 0.19, 0.07, 0.05, 0.04, 0.01, 0.0, 0.07, 0.04, 0.0, 0.66, 0.05, 0.16, 0.0, 0.08, 0.02, 0.09, 0.08, 0.05, 0.15, 0.11, 0.09, 0.3, 0.05, 0.0, 0.16, 0.18, 0.0, 0.0, 0.0], "other_optical_frequencies_cm-1": [], "highest_polar_longitudinal_frequency_cm-1": 825}, "ground_state": {"method": "r²SCAN+rVV10", "program": "dft", "energy_above_hull_meV_per_atom": 13, "magnetic_order": "none"}, "notes_on_the_results": {"notes": ["Light that passes straight through the layers has indices of 1.725 and 1.860, which differ by 0.135.", "For a field straight across the layers the static permittivity is 5.23. Of the 3.84 that the ions add to the mean permittivity, 0.66 comes from the vibration at 298 cm⁻¹ (kinetic energy 80% O and 19% As) and 0.33 from that at 111 cm⁻¹ (67% Sr and 23% As). The lowest vibration that adds 0.1 or more is at 93 cm⁻¹ (55% Sr, 29% As and 16% O), and adds 0.19. The polar vibrations' mean frequency, weighted by what each adds and taken over inverse squares, is 175 cm⁻¹.", "The lowest optical vibration's kinetic energy is 70% As, 20% O and 10% Sr, and the highest one's 85% O and 15% As.", "The stiffness against its softest strain is too small, or too uncertain, to tell whether the structure is mechanically stable.", "The remaining notes are on the crystal's structure and ground state.", "Learned potentials relaxed some other structures of this formula and put them higher, and DFT didn't calculate them, so one may still be lower."]}, "run_times": {"this_property": ["r²SCAN+rVV10 finite-difference Γ-point phonons with their ground state (14 atoms, 36 k-points): 1.9 min on 16 vCPUs (AMD EPYC).", "r²SCAN DFPT permittivity and Born charges with their ground state (14 atoms, 36 k-points, further k-points of its own for the field's response): 18 s on 16 vCPUs (AMD EPYC).", "Together these used 35 vCPU-minutes."]}}